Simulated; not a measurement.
{"reaction": "Ir(Me-amd)(CO) + SiH2Cl2 → IrH(Me-amd)(SiHCl2)(CO)", "what": "Oxidative addition in the gas: the metal inserts into the Si–H bond of SiH2Cl2.", "abbreviations": {"Me-amd": "N,N'-dimethylacetamidinate, C4H9N2"}, "about": "One reaction of two uncharged molecules in the gas. The first is a precursor for atomic layer or chemical vapour deposition, a fragment of one or the product of its earlier exchanges, and the other a co-reactant, etchant, by-product or radical that it may meet. Such reactions run where doses overlap, and are only analogues of those on a surface. The reaction was listed by rule, so the same pair may react faster in another way, and its molecules may never have been made. Each is taken as a monomer, though some, such as BH3 and many of Al's, dimerise. Formulas show which atoms are joined, and no multiple bonds.", "method": {"program": "PySCF 2.15.1, in Gaussian basis sets with density fitting. Elements beyond Kr have scalar-relativistic core potentials, and lighter ones no relativity.", "search": "The learned potential OrbMol-v2 searched each molecule's shapes, conformers and spins. It sought the path from random guesses with the bonds half made, and by drawing the free molecules together, and followed each saddle down on both sides. Isomers of one complex are taken to interconvert freely.", "structures": "The lowest few forms of each molecule and the lowest path's saddles were relaxed in ωB97X-D3(BJ), in def2-TZVP with def2-SVP on C and H. So were that path's intermediates, and the reactants' complex and the deepest one where the potential binds them by over 34 kJ/mol, in one whole spin. That functional also gave the harmonic vibrations (by finite differences), the dipoles, the Mayer bond orders and the Hirshfeld charges, whose free atoms are spherical, spin-restricted Hartree–Fock ones.", "energies": "Single points on those structures in def2-TZVPD, with no counterpoise correction. ωB97M-V is the main method, and each molecule has the spin that is lowest in it. Open shells are unrestricted, and so is a singlet saddle, pair's complex or molecule with a partly filled d shell, where ωB97X-D3(BJ) finds that lower. Those states were tested for stability only in that functional, from which the others start. The d⁰ molecules of Cr, Ru and Os were tested too, unless a doubt says otherwise, but are taken as open shells only where all four functionals prefer that by 8 kJ/mol or more, since exact exchange favours it. Other singlet molecules are restricted and untested. r²SCAN has no exact exchange, and usually puts barriers too low. Spin–orbit coupling is left out, but for the levels of free O, OH and halogen atoms, which are from separate first-order PBE0 runs in our DFT code.", "thermal_terms": "Ideal gases at 1 bar, of rigid rotors with unscaled harmonic vibrations, each in one conformer. The entropy of modes under about 100 cm⁻¹ is damped by Grimme's formula. All the methods share these terms.", "rates": "Transition-state theory from the free reactants over each saddle, with Eckart's tunnelling. That is in series with their meeting, as hard spheres 5 Å across, and with the products' parting, by detailed balance with such a meeting (or for a single product, with its falling apart at kT/h). They're forward rates, in the limit of high pressure, with any complex in a steady state. An error of 10 kJ/mol changes one eightfold at 300 °C. The shared entropies' error can be tenfold too, and isn't in the spread."}, "known_errors": ["Against measurements on small molecules, ωB97M-V missed three of our five marks. Its reaction enthalpies are off by 7 kJ/mol on average (8%) in 27 cases with no transition metal, which passed, and by 20 (24%) in 14 with one, which missed. Its 16 rates of abstraction are off threefold on average, which passed. Its 12 other rates are off twentyfold, and their changes between like cases by 106%, which missed. The worst are its only two of transition metals: Ti(NMe2)4 with NH3 is ten million times too slow, for no known reason, and Fe(CO)4 with H2, which changes spin, 20,000 times too fast. Its 20 activation energies are off by 7 kJ/mol (42%), which missed. In that order CCSD(T), which lacks that Ti case, is off by 6%, 16%, elevenfold, eightfold and 21%. Four more cases have no calculated rate. Nearly all the rates are of silanes and germanes, and none is of Mo, W, Ru, Rh or Ir, nor of an exchange between centres, a silylation, an addition to an oxo or a transfer of O.", "In 47 random cases with a rate, most of them small, a separate search from other random starts gave one over ten times higher in 1 (2%), by 300,000 times, and over ten times lower in 2.", "DFT refines only the potential's lowest saddle for a stage, unless that fails. "], "molecules": {"Ir(Me-amd)(CO)": {"spin": "singlet", "charges_e": ["Ir +0.06"], "dipole_D": 4.71, "symmetry_number": 1}, "SiH2Cl2": {"spin": "singlet", "reacting_bonds": ["Si–H 1.47 Å, order 0.94"], "charges_e": ["Si +0.35"], "dipole_D": 1.23, "symmetry_number": 2}, "IrH(Me-amd)(SiHCl2)(CO)": {"spin": "singlet", "reacting_bonds": ["Ir–Si 2.23 Å, order 1.14", "Ir–H 1.60 Å, order 0.83"], "charges_e": ["Ir +0.13"], "dipole_D": 4.34, "symmetry_number": 1}}, "the_parted_bond_in_the_product": "Si–H 2.36 Å, order 0.13", "reaction_enthalpy_at_298_K_kJ_mol": {"ωB97M-V": -268.3, "PW6B95-D3(BJ)": -258.4, "PBE0-D3(BJ)": -273.9, "r²SCAN-D4": -277.6, "range": "19.2 kJ/mol, 7% of their mean size", "signs": "agree"}, "of_which_zero_point_kJ_mol": 5.4, "reaction_entropy_at_298_K_J_mol_K": -186.4, "ωB97M-V_reaction_free_energy_at_1_bar_kJ_mol": {"100 °C": -198.1, "200 °C": -178.6, "300 °C": -159.3, "400 °C": -140.0}, "paths": [{"whole_spin": "singlet", "tries": 168, "path": "The lowest that one search found. A lower one may exist.", "another_search": "Those tries were in two searches, and the other's path is 4.7 powers of ten slower at 300 °C in ωB97M-V.", "stages": [{"no_barrier": "On the potential the free reactants can fall together into the product with no barrier. ωB97X-D3(BJ) single points at 20 places on that approach, from +4 to -300 kJ/mol over those molecules in their lowest spins, show none over 4 kJ/mol, though one between two of them wouldn't show, and that functional and basis tend to bind more than ωB97M-V does."}], "lowest_complexes_found": [{"what": "the reactants' complex", "enthalpy_over_the_free_reactants_at_298_K_kJ_mol": {"ωB97M-V": -29.6, "PW6B95-D3(BJ)": -29.4, "PBE0-D3(BJ)": -27.5, "r²SCAN-D4": -25.2, "range": "4.4 kJ/mol, 16% of their mean size", "signs": "agree"}, "entropy_at_298_K_J_mol_K": -182.2, "parting": ["Si–H 1.47 Å, order 0.93"], "forming": ["Ir–Si 3.57 Å, order 0.04", "Ir–H 3.07 Å, order 0.00"], "charge_on_the_first_reactants_atoms_e": 0.1}]}], "rates": {"caution": "Some of these results are doubtful; see the notes after them.", "no_saddle": "The methods enter only by the reaction's free energy, so their agreement says nothing of the rate's error.", "°C": [100, 200, 300, 400], "log10_rate_constant_cm3_per_molecule_and_s": {"hard spheres": [-9.6, -9.5, -9.5, -9.5]}, "ωB97M-V_log10_chance_per_collision": [0.0, 0.0, 0.0, 0.0], "ωB97M-V_limited_at_300_°C_by": "the reactants' meeting, so this is only a ceiling, and the need to line up can make the real rate far lower", "notes_on_the_results": {"caution": ["The other search's path has a saddle, whose enthalpy in ωB97M-V is -23 kJ/mol over the free reactants, and gives a log10 rate constant of -14.2 at 300 °C. The path here may go through as narrow a pass, whose entropy its ceiling leaves out, so the real rate may be as low as that."]}}, "doubts": ["A single product has to lose its energy in collisions, so at a reactor's low pressure the rate can be far lower, or the product may fall apart in another way.", "Some of these results are doubtful; see the notes after them."], "notes_on_the_results": {"doubts": ["The other search's path has a saddle, whose enthalpy in ωB97M-V is -23 kJ/mol over the free reactants, and gives a log10 rate constant of -14.2 at 300 °C. The path here may go through as narrow a pass, whose entropy its ceiling leaves out, so the real rate may be as low as that."]}, "run_times": ["search over shapes, conformers and spins, with the learned potential OrbMol-v2, 3 runs (5 to 23 atoms): 13 to 257 s each on 4 vCPUs (AMD EPYC, Intel Xeon).", "ωB97X-D3(BJ) relaxations and vibrations, and single points in four functionals, in PySCF (18 atoms): 2,534 s on 8 vCPUs (AMD EPYC).", "ωB97X-D3(BJ) relaxations and vibrations, and single points in four functionals, in PySCF (5 atoms): 66 s on 4 vCPUs (AMD EPYC).", "ωB97X-D3(BJ) relaxations and vibrations, and single points in four functionals, in PySCF (23 atoms): 4,829 s on 16 vCPUs (Intel Xeon).", "search for a reaction's path, with the learned potential OrbMol-v2, 2 runs (23 atoms): 558 to 1,145 s each on 16 vCPUs (AMD EPYC, Intel Xeon).", "ωB97X-D3(BJ) saddle search and vibrations, and single points in four functionals, in PySCF (23 atoms): 10,402 s on 16 vCPUs (Intel Xeon).", "ωB97X-D3(BJ) relaxation of a complex, its vibrations, and single points in four functionals, in PySCF (23 atoms): 3,763 s on 16 vCPUs (AMD EPYC).", "ωB97X-D3(BJ) single points along a path, in PySCF (23 atoms): 1,498 s on 16 vCPUs (AMD EPYC)."]}